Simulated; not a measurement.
{"material": "Pm-3m TlBr(100) on I-42m Cu₂CdSiTe₄(001)", "family": "junctions of semiconductors and insulators", "design": {"substrate": "Cu2CdSiTe4", "film": "TlBr", "fit": 1}, "method": "One abrupt interface between two stoichiometric slabs in vacuum, at 0 K, with the film strained to the substrate. Indices are on the axes of each space group's standard setting. Each crystal was relaxed beforehand in r²SCAN+rVV10 in VASP. The learned potential PET-MAD ranked its faces and endings, and with D3 chose the arrangement, and but for magnetic metals and some other magnets set the film's thinning and inner displacements and each slab's far face, which DFT holds as they are. r²SCAN+rVV10 in our DFT code (PAW, 480 eV, dipole correction) relaxed up to 6 Å on each side of the interface, and the same atoms of each slab alone, for up to three pairs of endings. The values are those of the pair with the highest work of separation less the cost of its two cuts, which is the potential's less what the bare slabs gain in DFT. Band edges are those of the unstrained bulk crystals in HSE06, plus any spin–orbit shift, lined up by the atoms' potentials in each slab's middle, and followed to the interface along any field there. The spin–orbit shifts of TlBr are HSE06's own, on that build. They're how far the whole zone's edges move, against the mean potential, when the coupling is turned on. The spin–orbit shifts of Cu₂CdSiTe₄ are from r²SCAN in VASP.", "check_against_measurements": {"summary": "The valence offsets were compared with published measurements on 103 pairs, whatever face was measured, and the conduction offsets on 40, many of them derived from measured gaps. They were 0.91 and 0.93 eV off (root mean square). Half of the valence offsets were within 0.38 eV, but 19 missed by over 1 eV, and the worst by 3.9 eV. Sorted afterwards, those with a face that is said to be made neutral by a partly filled plane, or with a warning of a field, did no better than predicting no change, and those with a gap of over 6 eV were about 1.2 eV off. The work and the dipole are unchecked. About a fifth of the library was added after this comparison: most of its magnets, ordered alloys and semimetals, every crystal of over 24 atoms, and those with Pr, Nd or a noble gas.", "properties": {"valence offset": {"bar": "missed, with a mean error in a change of 0.92 eV, against a bar of 0.35 and 1.76 for predicting no change", "least_change_taken_as_resolved": "0.95 eV"}, "conduction offset": {"bar": "missed, with a mean error in a change of 0.70 eV, against a bar of 0.35 and 1.42 for predicting no change", "least_change_taken_as_resolved": "0.95 eV"}}}, "known_limit": "Our DFT code often warns that a k-mesh, which is shifted off Γ, lacks the crystal's symmetry. For 107 bulk crystals with that warning, the HSE06 gaps were within 0.1 eV of VASP's. Its effect on the slabs is untested.", "warnings": ["Nothing tests how far the two crystals would react in time, or whether this interface could be grown. Other faces, endings or oxygen contents can give very different values."], "caution": "Some of these results are doubtful; see the notes after them.", "substrate": {"formula": "Cu2CdSiTe4", "space_group": "I-42m", "lattice_lengths_A": [6.119, 6.119, 11.788], "face": "(001)", "cells_in_the_ending": 1, "outer_planes_before_relaxing": "Cu, Te₂ at 1.4 Å, CdSi at 2.9 Å (the cut goes through a plane of Cu₂, and leaves it partly filled, with Cu)", "on_the_relaxed_bare_face": "each element's outermost atom lies at a depth of 0.0 Å for Cu, 0.0 Å for Te, 1.6 Å for Cd and 1.7 Å for Si", "hse06_gap_eV": 1.14, "r2scan_rvv10_gap_without_spin_orbit_coupling_eV": 0.75, "spin_orbit_coupling_included": true, "bare_ionisation_energy_eV": 4.85, "bare_electron_affinity_eV": 3.71}, "film": {"formula": "TlBr", "space_group": "Pm-3m", "lattice_lengths_A": [3.952, 3.952, 3.952], "face": "(100)", "cells_in_the_ending": 2, "outer_planes_before_relaxing": "Tl, Br₂ at 2.0 Å", "on_the_relaxed_bare_face": "each element's outermost atom lies at a depth of 0.0 Å for Tl and 1.5 Å for Br", "note": "The lattice lengths are the unstrained crystal's, and the bare levels the strained film's.", "hse06_gap_eV": 1.81, "r2scan_rvv10_gap_without_spin_orbit_coupling_eV": 2.19, "spin_orbit_coupling_included": true, "bare_ionisation_energy_eV": 4.94, "bare_electron_affinity_eV": 3.13}, "fit": "10 cells of TlBr(100) on 4 of Cu₂CdSiTe₄(001), with [031] along [100], in 149.8 Å² and 228 atoms; the film is strained by −2.1% and −2.1% in the plane and +1.6% along its normal", "values": {"valence_offset_eV": -0.35, "conduction_offset_eV": 0.32, "work_of_separation_J_per_m2": 0.23, "shortest_distance_across_A": 2.8, "interface_dipole_eV": -0.26, "alignment": "straddling (type I), with the lower conduction edge in Cu₂CdSiTe₄ and the higher valence edge in Cu₂CdSiTe₄"}, "standard_errors": {}, "definitions": {"valence_offset_eV": "The film's valence edge less the substrate's.", "conduction_offset_eV": "The film's conduction edge less the substrate's.", "work_of_separation_J_per_m2": "The energy to part the interface into two relaxed slabs, with the film still strained.", "shortest_distance_across_A": "The shortest distance between an atom of the substrate and one of the film.", "interface_dipole_eV": "How far joining raises the film's levels against the substrate's, from where a common vacuum level puts them."}, "search": ["the learned potential PET-MAD, with D3's dispersion, relaxed 32 placings, and has a work of separation of 0.20 J/m² for this one", "Cu₂CdSiTe₄ ends, before relaxing and in one cell of its face, in Cu, Te₂ at 1.4 Å, CdSi at 2.9 Å (the cut goes through a plane of Cu₂, and leaves it partly filled, with Cu)", "TlBr(100) is made neutral by a partly filled outer plane, and ends, before relaxing and in 2 cells of its face, in Tl, Br₂ at 2.0 Å"], "other_endings": [], "bonding": "shortest distance across 2.80 Å (Tl–Cu, the film's atom first); contacts within 1.17 times their covalent radii and 0.7 Å of both atoms' shortest: Tl–Cu 1.3 per nm² at 2.80 Å", "structure": {"cell_A": [[12.239, 0.0, 0.0], [0.0, 12.239, 0.0], [0.0, 0.0, 57.6]], "symbols": "Cu Te Te Cd Si Te Te Cu Cu Te Te Cd Si Te Te Cu Cu Te Te Cd Si Te Te Cu Cu Te Te Cd Si Te Te Cu Cu Te Te Cd Si Te Te Cu Cu Te Te Cd Si Te Te Cu Cu Te Te Cd Si Te Te Cu Cu Te Te Cd Si Te Te Cu Cu Te Te Cd Si Te Te Cu Cu Te Te Cd Si Te Te Cu Cu Te Te Cd Si Te Te Cu Cu Te Te Cd Si Te Te Cu Cu Te Te Cd Si Te Te Cu Cu Te Te Cd Si Te Te Cu Cu Te Te Cd Si Te Te Cu Cu Te Te Cd Si Te Te Cu Tl Br Br Tl Tl Br Br Tl Tl Br Br Tl Tl Br Br Tl Tl Br Br Tl Tl Br Br Tl Tl Br Br Tl Tl Br Br Tl Tl Br Br Tl Tl Br Br Tl Tl Br Br Tl Tl Br Br Tl Tl Br Br Tl Tl Br Br Tl Tl Br Br Tl Tl Br Br Tl Tl Br Br Tl Tl Br Br Tl Tl Br Br Tl Tl Br Br Tl Tl Br Br Tl Tl Br Br Tl Tl Br Br Tl Tl Br Br Tl Tl Br Br Tl", "substrate_atoms": 128, "positions_from_the_learned_potential_A": [[3.05, 6.15, 7.16], [1.2, 4.6, 7.16], [4.94, 1.54, 7.17], [3.05, 3.06, 8.7], [6.12, 6.12, 8.8], [4.69, 4.71, 10.37], [1.42, 1.41, 10.37], [6.12, 3.06, 11.72], [3.06, 6.12, 11.72], [4.46, 1.65, 13.08], [1.65, 4.46, 13.08], [6.12, 6.12, 14.67], [3.06, 3.06, 14.67], [1.65, 1.65, 16.26], [4.46, 4.46, 16.26], [3.06, 6.12, 17.61], [6.12, 3.06, 17.61], [1.4, 4.71, 18.97], [4.71, 1.4, 18.97], [3.06, 3.06, 20.56], [6.12, 6.12, 20.56], [4.71, 4.71, 22.15], [1.4, 1.4, 22.15], [6.12, 3.06, 23.51], [3.06, 6.12, 23.51], [4.49, 1.65, 24.87], [1.62, 4.45, 24.87], [12.23, 12.24, 26.57], [3.03, 3.02, 26.43], [1.89, 1.48, 28.11], [4.13, 4.62, 28.05], [12.15, 2.87, 28.43], [3.05, 0.03, 7.16], [1.2, 10.72, 7.16], [4.94, 7.66, 7.17], [3.05, 9.17, 8.7], [6.12, 0.0, 8.8], [4.69, 10.83, 10.37], [1.42, 7.52, 10.37], [6.12, 9.18, 11.72], [3.06, 12.24, 11.72], [4.46, 7.77, 13.08], [1.65, 10.58, 13.08], [6.12, 12.24, 14.67], [3.06, 9.18, 14.67], [1.65, 7.77, 16.26], [4.46, 10.58, 16.26], [3.06, 12.24, 17.61], [6.12, 9.18, 17.61], [1.4, 10.83, 18.97], [4.71, 7.52, 18.97], [3.06, 9.18, 20.56], [6.12, 12.24, 20.56], [4.71, 10.83, 22.15], [1.4, 7.52, 22.15], [6.12, 9.18, 23.51], [3.06, 12.24, 23.51], [4.51, 7.75, 24.82], [1.61, 10.62, 24.85], [0.01, 6.13, 26.52], [3.09, 9.2, 26.33], [1.89, 7.71, 27.98], [4.37, 10.65, 27.97], [0.02, 9.25, 28.13], [9.17, 6.15, 7.16], [7.32, 4.6, 7.16], [11.06, 1.54, 7.17], [9.17, 3.06, 8.7], [12.24, 6.12, 8.8], [10.81, 4.71, 10.37], [7.54, 1.41, 10.37], [12.24, 3.06, 11.72], [9.18, 6.12, 11.72], [10.58, 1.65, 13.08], [7.77, 4.46, 13.08], [12.24, 6.12, 14.67], [9.18, 3.06, 14.67], [7.77, 1.65, 16.26], [10.58, 4.46, 16.26], [9.18, 6.12, 17.61], [12.24, 3.06, 17.61], [7.52, 4.71, 18.97], [10.83, 1.4, 18.97], [9.18, 3.06, 20.56], [12.24, 6.12, 20.56], [10.83, 4.71, 22.15], [7.52, 1.4, 22.15], [12.24, 3.06, 23.51], [9.18, 6.12, 23.51], [10.6, 1.65, 24.89], [7.76, 4.46, 24.87], [6.19, 0.06, 26.53], [9.19, 3.07, 26.47], [7.94, 1.62, 28.15], [10.43, 4.58, 28.09], [6.14, 3.26, 28.4], [9.17, 0.03, 7.16], [7.32, 10.72, 7.16], [11.06, 7.66, 7.17], [9.17, 9.17, 8.7], [12.24, 0.0, 8.8], [10.81, 10.83, 10.37], [7.54, 7.52, 10.37], [12.24, 9.18, 11.72], [9.18, 12.24, 11.72], [10.58, 7.77, 13.08], [7.77, 10.58, 13.08], [12.24, 12.24, 14.67], [9.18, 9.18, 14.67], [7.77, 7.77, 16.26], [10.58, 10.58, 16.26], [9.18, 12.24, 17.61], [12.24, 9.18, 17.61], [7.52, 10.83, 18.97], [10.83, 7.52, 18.97], [9.18, 9.18, 20.56], [12.24, 12.24, 20.56], [10.83, 10.83, 22.15], [7.52, 7.52, 22.15], [12.24, 9.18, 23.51], [9.18, 12.24, 23.51], [10.62, 7.77, 24.86], [7.76, 10.58, 24.87], [6.06, 6.06, 26.52], [9.18, 9.16, 26.43], [8.04, 7.52, 28.01], [10.33, 10.71, 28.09], [6.17, 9.04, 28.11], [9.81, 5.65, 50.44], [7.35, 6.87, 48.85], [11.03, 8.09, 48.85], [9.81, 5.65, 46.56], [8.58, 9.32, 47.02], [7.36, 6.87, 44.75], [11.03, 8.1, 44.75], [9.81, 5.65, 42.74], [8.58, 9.32, 42.74], [7.36, 6.87, 40.73], [11.03, 8.1, 40.73], [9.81, 5.65, 38.73], [8.58, 9.32, 38.73], [7.36, 6.87, 36.72], [11.03, 8.1, 36.72], [9.8, 5.64, 34.42], [8.56, 9.31, 34.85], [7.35, 6.88, 32.63], [10.96, 8.09, 32.62], [8.5, 9.41, 31.07], [0.01, 10.54, 50.44], [9.8, 11.77, 48.85], [1.23, 0.75, 48.85], [0.01, 10.55, 46.56], [11.03, 1.98, 47.02], [9.81, 11.77, 44.75], [1.24, 0.76, 44.75], [0.02, 10.55, 42.74], [11.03, 1.98, 42.74], [9.81, 11.77, 40.73], [1.24, 0.76, 40.73], [0.02, 10.55, 38.73], [11.03, 1.98, 38.73], [9.81, 11.77, 36.72], [1.24, 0.76, 36.72], [12.24, 10.51, 34.4], [11.05, 1.97, 34.84], [9.82, 11.82, 32.61], [1.18, 0.77, 32.7], [11.05, 1.9, 30.93], [4.91, 8.1, 50.44], [2.45, 9.32, 48.85], [6.13, 10.54, 48.85], [4.91, 8.1, 46.56], [3.69, 11.77, 47.02], [2.46, 9.32, 44.75], [6.14, 10.55, 44.75], [4.91, 8.1, 42.74], [3.69, 11.77, 42.74], [2.46, 9.32, 40.73], [6.14, 10.55, 40.73], [4.91, 8.1, 38.73], [3.69, 11.77, 38.73], [2.46, 9.32, 36.72], [6.14, 10.55, 36.72], [4.87, 8.07, 34.36], [3.69, 11.75, 34.87], [2.41, 9.28, 32.59], [6.07, 10.58, 32.69], [3.6, 11.85, 31.14], [7.36, 0.75, 50.44], [4.9, 1.98, 48.85], [8.58, 3.2, 48.85], [7.36, 0.76, 46.56], [6.13, 4.42, 47.02], [4.91, 1.98, 44.75], [8.58, 3.2, 44.75], [7.36, 0.76, 42.74], [6.14, 4.43, 42.74], [4.91, 1.98, 40.73], [8.58, 3.2, 40.73], [7.36, 0.76, 38.73], [6.14, 4.43, 38.73], [4.91, 1.98, 36.72], [8.58, 3.2, 36.72], [7.37, 0.78, 34.41], [6.12, 4.44, 34.84], [4.98, 2.06, 32.57], [8.68, 3.18, 32.57], [6.35, 4.4, 31.02], [2.46, 3.2, 50.44], [0.01, 4.42, 48.85], [3.68, 5.65, 48.85], [2.46, 3.2, 46.56], [1.24, 6.87, 47.02], [0.02, 4.43, 44.75], [3.69, 5.65, 44.75], [2.46, 3.2, 42.74], [1.24, 6.87, 42.74], [0.02, 4.43, 40.73], [3.69, 5.65, 40.73], [2.46, 3.2, 38.73], [1.24, 6.87, 38.73], [0.02, 4.43, 36.72], [3.69, 5.65, 36.72], [2.51, 3.22, 34.39], [1.23, 6.88, 34.86], [12.21, 4.32, 32.65], [3.74, 5.62, 32.54], [1.17, 6.75, 31.16]], "relaxed_positions_A": [[3.05, 6.15, 7.16], [1.2, 4.6, 7.16], [4.94, 1.54, 7.17], [3.05, 3.06, 8.7], [6.12, 6.12, 8.8], [4.69, 4.71, 10.37], [1.42, 1.41, 10.37], [6.12, 3.06, 11.72], [3.06, 6.12, 11.72], [4.46, 1.65, 13.08], [1.65, 4.46, 13.08], [6.12, 6.12, 14.67], [3.06, 3.06, 14.67], [1.65, 1.65, 16.26], [4.46, 4.46, 16.26], [3.06, 6.12, 17.61], [6.12, 3.06, 17.61], [1.4, 4.71, 18.97], [4.71, 1.4, 18.97], [3.06, 3.06, 20.56], [6.12, 6.12, 20.56], [4.71, 4.71, 22.15], [1.4, 1.4, 22.15], [6.12, 3.06, 23.51], [3.06, 6.12, 23.51], [4.48, 1.66, 24.88], [1.61, 4.47, 24.87], [12.23, 12.23, 26.56], [3.01, 3.04, 26.44], [1.84, 1.5, 28.13], [4.15, 4.6, 28.08], [12.12, 2.88, 28.56], [3.05, 0.03, 7.16], [1.2, 10.72, 7.16], [4.94, 7.66, 7.17], [3.05, 9.17, 8.7], [6.12, 0.0, 8.8], [4.69, 10.83, 10.37], [1.42, 7.52, 10.37], [6.12, 9.18, 11.72], [3.06, 12.24, 11.72], [4.46, 7.77, 13.08], [1.65, 10.58, 13.08], [6.12, 12.24, 14.67], [3.06, 9.18, 14.67], [1.65, 7.77, 16.26], [4.46, 10.58, 16.26], [3.06, 12.24, 17.61], [6.12, 9.18, 17.61], [1.4, 10.83, 18.97], [4.71, 7.52, 18.97], [3.06, 9.18, 20.56], [6.12, 12.24, 20.56], [4.71, 10.83, 22.15], [1.4, 7.52, 22.15], [6.12, 9.18, 23.51], [3.06, 12.24, 23.51], [4.5, 7.75, 24.83], [1.62, 10.62, 24.84], [0.0, 6.13, 26.54], [3.09, 9.21, 26.34], [1.87, 7.73, 28.01], [4.35, 10.68, 27.98], [0.01, 9.25, 28.24], [9.17, 6.15, 7.16], [7.32, 4.6, 7.16], [11.06, 1.54, 7.17], [9.17, 3.06, 8.7], [12.24, 6.12, 8.8], [10.81, 4.71, 10.37], [7.54, 1.41, 10.37], [12.24, 3.06, 11.72], [9.18, 6.12, 11.72], [10.58, 1.65, 13.08], [7.77, 4.46, 13.08], [12.24, 6.12, 14.67], [9.18, 3.06, 14.67], [7.77, 1.65, 16.26], [10.58, 4.46, 16.26], [9.18, 6.12, 17.61], [12.24, 3.06, 17.61], [7.52, 4.71, 18.97], [10.83, 1.4, 18.97], [9.18, 3.06, 20.56], [12.24, 6.12, 20.56], [10.83, 4.71, 22.15], [7.52, 1.4, 22.15], [12.24, 3.06, 23.51], [9.18, 6.12, 23.51], [10.6, 1.65, 24.9], [7.77, 4.46, 24.88], [6.19, 0.08, 26.52], [9.19, 3.08, 26.49], [7.93, 1.62, 28.17], [10.44, 4.6, 28.13], [6.14, 3.25, 28.5], [9.17, 0.03, 7.16], [7.32, 10.72, 7.16], [11.06, 7.66, 7.17], [9.17, 9.17, 8.7], [12.24, 0.0, 8.8], [10.81, 10.83, 10.37], [7.54, 7.52, 10.37], [12.24, 9.18, 11.72], [9.18, 12.24, 11.72], [10.58, 7.77, 13.08], [7.77, 10.58, 13.08], [12.24, 12.24, 14.67], [9.18, 9.18, 14.67], [7.77, 7.77, 16.26], [10.58, 10.58, 16.26], [9.18, 12.24, 17.61], [12.24, 9.18, 17.61], [7.52, 10.83, 18.97], [10.83, 7.52, 18.97], [9.18, 9.18, 20.56], [12.24, 12.24, 20.56], [10.83, 10.83, 22.15], [7.52, 7.52, 22.15], [12.24, 9.18, 23.51], [9.18, 12.24, 23.51], [10.61, 7.77, 24.87], [7.76, 10.59, 24.87], [6.06, 6.04, 26.51], [9.17, 9.16, 26.45], [7.98, 7.54, 28.04], [10.34, 10.72, 28.11], [6.13, 9.07, 28.23], [9.81, 5.64, 50.35], [7.36, 6.86, 48.75], [11.03, 8.09, 48.75], [9.81, 5.64, 46.47], [8.59, 9.31, 46.93], [7.37, 6.87, 44.66], [11.04, 8.09, 44.66], [9.81, 5.64, 42.65], [8.59, 9.31, 42.65], [7.37, 6.87, 40.64], [11.04, 8.09, 40.64], [9.81, 5.64, 38.63], [8.59, 9.31, 38.63], [7.37, 6.87, 36.63], [11.04, 8.09, 36.63], [9.82, 5.63, 34.4], [8.57, 9.31, 34.8], [7.37, 6.86, 32.58], [11.0, 8.08, 32.57], [8.55, 9.4, 31.07], [0.02, 10.53, 50.35], [9.8, 11.76, 48.75], [1.24, 0.74, 48.75], [0.02, 10.54, 46.47], [11.04, 1.97, 46.93], [9.81, 11.76, 44.66], [1.25, 0.75, 44.66], [0.02, 10.54, 42.65], [11.04, 1.97, 42.65], [9.81, 11.76, 40.64], [1.25, 0.75, 40.64], [0.02, 10.54, 38.63], [11.04, 1.97, 38.63], [9.81, 11.76, 36.63], [1.25, 0.75, 36.63], [12.26, 10.51, 34.39], [11.05, 1.96, 34.79], [9.84, 11.82, 32.56], [1.2, 0.76, 32.63], [11.05, 1.86, 30.93], [4.92, 8.09, 50.35], [2.46, 9.31, 48.75], [6.14, 10.53, 48.75], [4.92, 8.09, 46.47], [3.69, 11.76, 46.93], [2.47, 9.31, 44.66], [6.14, 10.54, 44.66], [4.92, 8.09, 42.65], [3.69, 11.76, 42.65], [2.47, 9.31, 40.64], [6.14, 10.54, 40.64], [4.92, 8.09, 38.63], [3.69, 11.76, 38.63], [2.47, 9.31, 36.63], [6.14, 10.54, 36.63], [4.87, 8.08, 34.33], [3.69, 11.75, 34.82], [2.42, 9.28, 32.52], [6.1, 10.57, 32.63], [3.64, 11.87, 31.14], [7.36, 0.74, 50.35], [4.91, 1.97, 48.75], [8.58, 3.19, 48.75], [7.36, 0.75, 46.47], [6.14, 4.42, 46.93], [4.92, 1.97, 44.66], [8.59, 3.19, 44.66], [7.37, 0.75, 42.65], [6.14, 4.42, 42.65], [4.92, 1.97, 40.64], [8.59, 3.19, 40.64], [7.37, 0.75, 38.63], [6.14, 4.42, 38.63], [4.92, 1.97, 36.63], [8.59, 3.19, 36.63], [7.38, 0.77, 34.41], [6.13, 4.44, 34.79], [5.02, 2.08, 32.54], [8.7, 3.16, 32.5], [6.4, 4.44, 31.02], [2.47, 3.19, 50.35], [0.01, 4.42, 48.75], [3.69, 5.64, 48.75], [2.47, 3.2, 46.47], [1.24, 6.86, 46.93], [0.02, 4.42, 44.66], [3.69, 5.64, 44.66], [2.47, 3.19, 42.65], [1.25, 6.87, 42.65], [0.02, 4.42, 40.64], [3.69, 5.64, 40.64], [2.47, 3.19, 38.63], [1.25, 6.87, 38.63], [0.02, 4.42, 36.63], [3.69, 5.64, 36.63], [2.51, 3.22, 34.36], [1.24, 6.87, 34.81], [12.23, 4.29, 32.58], [3.76, 5.62, 32.47], [1.18, 6.71, 31.13]], "largest_force_eV_per_A": 0.014}, "notes_on_the_results": {"warnings": ["Cu₂CdSiTe₄'s bare levels, and so the dipole, are those of its partly filled plane, and may be far from a real surface's. So may the line-up, where the crystals hardly bond.", "TlBr's bare levels, and so the dipole, are those of its partly filled plane, and may be far from a real surface's. So may the line-up, where the crystals hardly bond.", "Alone, the slab of Cu₂CdSiTe₄ has rearranged, moving an atom of Cu by 1.3 Å, much as in the joined cell. Its bare levels are that slab's, and the work is measured against it.", "The comparison with measurements had no search of the whole zone, and took every spin–orbit shift from r²SCAN, so it doesn't test how the edges of TlBr are found here."]}, "run_times": ["structure search with the learned potential PET-MAD and D3 (228 atoms): 618 s on 16 vCPUs (AMD EPYC).", "r²SCAN+rVV10 potentials and edges of a bulk crystal in our DFT code, 2 runs (2 to 8 atoms): 5 to 8 s each on 16 vCPUs (AMD EPYC, Intel Xeon).", "HSE06 band edges of a bulk crystal in our DFT code, 2 runs (2 to 8 atoms): 5 to 15 s each on 16 vCPUs (AMD EPYC).", "r²SCAN+rVV10 relaxation of a slab in our DFT code, 3 runs (100 to 228 atoms): 107 to 1,363 s each on 16 vCPUs (Intel Xeon).", "r²SCAN+rVV10 single point of a slab in our DFT code, 3 runs (100 to 228 atoms): 70 to 472 s each on 16 vCPUs (AMD EPYC, Intel Xeon).", "HSE06 band edges of Cu₂CdSiTe₄, at listed points and over the zone, in our DFT code (8 atoms): 31 s on 16 vCPUs (Intel Xeon).", "HSE06 band edges of TlBr, at listed points and over the zone, in our DFT code (2 atoms): 7 s on 16 vCPUs (AMD EPYC).", "HSE06 band edges of TlBr over the zone, without and with spin–orbit coupling, each started from r²SCAN, in our DFT code (2 atoms): 58 s on 16 vCPUs (Intel Xeon)."]}